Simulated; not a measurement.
{"formula": "Zr2Ir5Sn", "space_group": "Pbam", "property": "orbital make-up of the electronic states", "method": {"name": "r²SCAN, with Löwdin's projections of the states", "program": "our DFT code", "known_error": "In our tests on 61 crystals, our DFT code and VASP agreed within 0.05 eV on a centre and 1 point on a share nine times in ten, but another choice of orbitals often changes a share by 10 to 60% of itself, and typically moves a centre by 0.1 eV, or by 0.3 for an early metal's d and 0.7 for a metal's p."}, "notes": ["Our DFT code projects the states on free atoms' orbitals, made orthogonal by Löwdin's method, and our own script averages over energy, so counts and shares are approximate.", "A shell's centre is the mean energy of the middle 80% of its filled states, over all its element's atoms, and its marks are the means around their 10% and 90% points. Its count includes its share of the bonds, so a formally empty shell has one too.", "Energies are from the Fermi level, and states are counted down to −12 eV, or −17 for Zr 4d, Sn 5s and Sn 5p. A shell may have gaps between its marks, so its centre is a mean and needn't be a level. Weight in a distant band can pull a mark far out, and the centre too.", "Densities of states are of both spins, and are converged to about 5%, except beside narrow peaks and in dips. Those at the Fermi level are averaged over about 0.1 eV, so beside a steep edge they take in its tail.", "The rest of the states lies in shells that aren't named, such as most elements' outer s, or in no orbital, as between the atoms. Most metals' empty p shells aren't projected on, so their neighbours' counts and shares take in part of that weight.", "These states are calculated without spin–orbit coupling, which would split Ir 5d and Sn 5p."], "structure": {"cell": {"a": 5.651, "b": 11.225, "c": 4.102}, "sites": [["Zr", "4g", 0.2012, 0.138, 0], ["Ir", "2b", 0, 0, 0.5], ["Ir", "4g", 0.2205, 0.3799, 0], ["Ir", "4h", 0.0387, 0.7517, 0.5], ["Sn", "2d", 0, 0.5, 0.5]], "relaxed_in": "r²SCAN", "starting_structure": "a guess, made by putting other elements into another crystal's structure, and relaxing or resizing it with learned potentials"}, "values": {"filled_shells": {"Zr 4d": {"electrons_per_atom": 3.0, "centre_eV": -3.57, "lower_mark_eV": -6.1, "upper_mark_eV": -1.2}, "Ir 5d": {"electrons_per_atom": 8.0, "centre_eV": -3.11, "lower_mark_eV": -5.4, "upper_mark_eV": -1.1}, "Sn 5s": {"electrons_per_atom": 1.3, "centre_eV": -8.97, "lower_mark_eV": -10.3, "upper_mark_eV": -3.7}, "Sn 5p": {"electrons_per_atom": 2.8, "centre_eV": -4.44, "lower_mark_eV": -6.9, "upper_mark_eV": -1.4}}, "states_at_the_fermi_level_per_eV_per_atom": 0.34, "mean_states_per_eV_per_atom_in_ranges_from_the_fermi_level": {"−1.5 to 0 eV": 0.72, "−0.3 to 0 eV": 0.51, "0 to 0.3 eV": 0.26, "0 to 1.5 eV": 0.39}, "shares_at_the_fermi_level_percent": {"Ir 5d": 76, "Zr 4d": 10, "Sn 5p": 4, "Sn 5s": 1, "the rest": 9}, "states_at_the_fermi_level_per_eV_per_atom_of_its_element": {"Zr 4d": 0.14, "Ir 5d": 0.42, "Sn 5s": 0.015, "Sn 5p": 0.11}}, "ground_state": {"method": "r²SCAN", "program": "our DFT code", "energy_above_hull_meV_per_atom": 0, "magnetic_order": "none"}, "notes_on_the_results": {"notes": ["Within 1.5 eV of the Fermi level the density of states, per eV and atom and averaged over about 0.1 eV, is highest (1.29) at the lower end of that range. Within 1.5 eV of the Fermi level it is lowest (0.088) at +0.60 eV."]}, "run_times": {"this_property": ["Our DFT code, r²SCAN single point with density of states (16 atoms, 252 k-points, 1,152-point k-mesh for the density of states): 53 s on 16 vCPUs (AMD EPYC)."]}}